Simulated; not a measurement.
{"series": "Zn as a solute at steps", "what_changes": "the surface and its step", "about": "These values are gathered from the members' own records, and the series may have further members that aren't given here. A pair of members is compared in the methods that have both. The methods disagree on it if two put it in opposite orders, each by more than any stated margin, and it's otherwise too close to tell if one is within that margin. Signs are counted likewise. A percentage is null where the mean size is within the margin. Agreement between methods doesn't show that they're right.", "quantities": [{"quantity": "the binding to the step, in eV", "methods_and_checks": [{"for": ["the A step (close-packed, with a square microfacet) on Cu(111)", "the B step (close-packed, with a triangular microfacet) on Cu(111)", "the step along [011] on Cu(100)"], "about": "Single points in VASP on PBEsol's structures, each stretched to the method's own bulk lattice, at 0 K and with no reconstruction. The k-mesh is about 1.4 times as dense each way as our usual one. The method missed our check of whether guests gather at steps: r²SCAN+rVV10 matched 27 of 29 observations on our usual k-mesh, but so does always guessing steps. The cell's size is the largest numerical error that we found. In PBEsol tests of guests on Cu, Mo and Ru, terraces about 1.5 times as wide moved the binding by 0.01 to 0.12 eV, which is 5 to 40% of those over 0.1 eV."}, {"for": ["the step along [1-11] on Mo(110)"], "about": "Single points in VASP on PBEsol's structures, each stretched to the method's own bulk lattice, at 0 K and with no reconstruction. The method missed our check of whether guests gather at steps: r²SCAN+rVV10 matched 27 of 29 observations on our usual k-mesh, but so does always guessing steps. The cell's size is the largest numerical error that we found. In PBEsol tests of guests on Cu, Mo and Ru, terraces about 1.5 times as wide moved the binding by 0.01 to 0.12 eV, which is 5 to 40% of those over 0.1 eV."}], "members": [{"member": "the A step (close-packed, with a square microfacet) on Cu(111)", "r²SCAN+rVV10": 0.05, "PBEsol": 0.06, "RPBE": 0.04}, {"member": "the B step (close-packed, with a triangular microfacet) on Cu(111)", "r²SCAN+rVV10": 0.05, "PBEsol": 0.06, "RPBE": 0.03}, {"member": "the step along [011] on Cu(100)", "r²SCAN+rVV10": 0.04, "PBEsol": 0.04, "RPBE": 0.03}, {"member": "the step along [1-11] on Mo(110)", "r²SCAN+rVV10": 0.28, "PBEsol": 0.27, "RPBE": 0.24}], "agreement": {"margin": 0.05, "all methods": {"on_each_member's_sign": {"agree": 1, "disagree": 0, "too_close_to_tell": 3}, "on_each_pair's_order": {"agree": 3, "disagree": 0, "too_close_to_tell": 3}}, "PBEsol against r²SCAN+rVV10": {"on_each_member's_sign": {"agree": 1, "disagree": 0, "too_close_to_tell": 3}, "on_each_pair's_order": {"agree": 3, "disagree": 0, "too_close_to_tell": 3}, "mean_difference": 0.0025, "mean_absolute_difference_as_percent_of_the_mean_size": 7.1, "mean_absolute_difference_in_changes_between_members_as_percent_of_their_mean_size": 9.7}, "RPBE against r²SCAN+rVV10": {"on_each_member's_sign": {"agree": 1, "disagree": 0, "too_close_to_tell": 3}, "on_each_pair's_order": {"agree": 3, "disagree": 0, "too_close_to_tell": 3}, "mean_difference": -0.02, "mean_absolute_difference_as_percent_of_the_mean_size": 19.0, "mean_absolute_difference_in_changes_between_members_as_percent_of_their_mean_size": 13.9}}}, {"quantity": "the energy in the edge, relative to that in the terrace, in eV", "methods_and_checks": [{"for": ["the A step (close-packed, with a square microfacet) on Cu(111)", "the B step (close-packed, with a triangular microfacet) on Cu(111)", "the step along [011] on Cu(100)"], "about": "Single points in VASP on PBEsol's structures, each stretched to the method's own bulk lattice, at 0 K and with no reconstruction. The k-mesh is about 1.4 times as dense each way as our usual one. The method missed our check of whether guests gather at steps: r²SCAN+rVV10 matched 27 of 29 observations on our usual k-mesh, but so does always guessing steps. The cell's size is the largest numerical error that we found. In PBEsol tests of guests on Cu, Mo and Ru, terraces about 1.5 times as wide moved the binding by 0.01 to 0.12 eV, which is 5 to 40% of those over 0.1 eV."}, {"for": ["the step along [1-11] on Mo(110)"], "about": "Single points in VASP on PBEsol's structures, each stretched to the method's own bulk lattice, at 0 K and with no reconstruction. The method missed our check of whether guests gather at steps: r²SCAN+rVV10 matched 27 of 29 observations on our usual k-mesh, but so does always guessing steps. The cell's size is the largest numerical error that we found. In PBEsol tests of guests on Cu, Mo and Ru, terraces about 1.5 times as wide moved the binding by 0.01 to 0.12 eV, which is 5 to 40% of those over 0.1 eV."}], "members": [{"member": "the A step (close-packed, with a square microfacet) on Cu(111)", "r²SCAN+rVV10": -0.05, "PBEsol": -0.06, "RPBE": -0.04}, {"member": "the B step (close-packed, with a triangular microfacet) on Cu(111)", "r²SCAN+rVV10": -0.05, "PBEsol": -0.06, "RPBE": -0.03}, {"member": "the step along [011] on Cu(100)", "r²SCAN+rVV10": -0.04, "PBEsol": -0.04, "RPBE": -0.03}, {"member": "the step along [1-11] on Mo(110)", "r²SCAN+rVV10": -0.28, "PBEsol": -0.27, "RPBE": -0.24}], "agreement": {"margin": 0.05, "all methods": {"on_each_member's_sign": {"agree": 1, "disagree": 0, "too_close_to_tell": 3}, "on_each_pair's_order": {"agree": 3, "disagree": 0, "too_close_to_tell": 3}}, "PBEsol against r²SCAN+rVV10": {"on_each_member's_sign": {"agree": 1, "disagree": 0, "too_close_to_tell": 3}, "on_each_pair's_order": {"agree": 3, "disagree": 0, "too_close_to_tell": 3}, "mean_difference": -0.0025, "mean_absolute_difference_as_percent_of_the_mean_size": 7.1, "mean_absolute_difference_in_changes_between_members_as_percent_of_their_mean_size": 9.7}, "RPBE against r²SCAN+rVV10": {"on_each_member's_sign": {"agree": 1, "disagree": 0, "too_close_to_tell": 3}, "on_each_pair's_order": {"agree": 3, "disagree": 0, "too_close_to_tell": 3}, "mean_difference": 0.02, "mean_absolute_difference_as_percent_of_the_mean_size": 19.0, "mean_absolute_difference_in_changes_between_members_as_percent_of_their_mean_size": 13.9}}}, {"quantity": "the energy in the foot, relative to that in the terrace, in eV", "methods_and_checks": [{"for": ["the A step (close-packed, with a square microfacet) on Cu(111)", "the B step (close-packed, with a triangular microfacet) on Cu(111)", "the step along [011] on Cu(100)"], "about": "Single points in VASP on PBEsol's structures, each stretched to the method's own bulk lattice, at 0 K and with no reconstruction. The k-mesh is about 1.4 times as dense each way as our usual one. The method missed our check of whether guests gather at steps: r²SCAN+rVV10 matched 27 of 29 observations on our usual k-mesh, but so does always guessing steps. The cell's size is the largest numerical error that we found. In PBEsol tests of guests on Cu, Mo and Ru, terraces about 1.5 times as wide moved the binding by 0.01 to 0.12 eV, which is 5 to 40% of those over 0.1 eV."}, {"for": ["the step along [1-11] on Mo(110)"], "about": "Single points in VASP on PBEsol's structures, each stretched to the method's own bulk lattice, at 0 K and with no reconstruction. The method missed our check of whether guests gather at steps: r²SCAN+rVV10 matched 27 of 29 observations on our usual k-mesh, but so does always guessing steps. The cell's size is the largest numerical error that we found. In PBEsol tests of guests on Cu, Mo and Ru, terraces about 1.5 times as wide moved the binding by 0.01 to 0.12 eV, which is 5 to 40% of those over 0.1 eV."}], "members": [{"member": "the A step (close-packed, with a square microfacet) on Cu(111)", "r²SCAN+rVV10": 0.08, "PBEsol": 0.07, "RPBE": 0.06}, {"member": "the B step (close-packed, with a triangular microfacet) on Cu(111)", "r²SCAN+rVV10": 0.19, "PBEsol": 0.18, "RPBE": 0.16}, {"member": "the step along [011] on Cu(100)", "r²SCAN+rVV10": 0.1, "PBEsol": 0.1, "RPBE": 0.08}, {"member": "the step along [1-11] on Mo(110)", "r²SCAN+rVV10": 0.75, "PBEsol": 0.72, "RPBE": 0.72}], "agreement": {"margin": 0.05, "all methods": {"on_each_member's_sign": {"agree": 4, "disagree": 0}, "on_each_pair's_order": {"agree": 5, "disagree": 0, "too_close_to_tell": 1}}, "PBEsol against r²SCAN+rVV10": {"on_each_member's_sign": {"agree": 4, "disagree": 0}, "on_each_pair's_order": {"agree": 5, "disagree": 0, "too_close_to_tell": 1}, "mean_difference": -0.0125, "mean_absolute_difference_as_percent_of_the_mean_size": 4.5, "mean_absolute_difference_in_changes_between_members_as_percent_of_their_mean_size": 4.3}, "RPBE against r²SCAN+rVV10": {"on_each_member's_sign": {"agree": 4, "disagree": 0}, "on_each_pair's_order": {"agree": 5, "disagree": 0, "too_close_to_tell": 1}, "mean_difference": -0.025, "mean_absolute_difference_as_percent_of_the_mean_size": 8.9, "mean_absolute_difference_in_changes_between_members_as_percent_of_their_mean_size": 1.9}}}, {"quantity": "the energy added against the step, relative to that in the terrace, in eV", "methods_and_checks": [{"for": ["the A step (close-packed, with a square microfacet) on Cu(111)", "the B step (close-packed, with a triangular microfacet) on Cu(111)", "the step along [011] on Cu(100)"], "about": "Single points in VASP on PBEsol's structures, each stretched to the method's own bulk lattice, at 0 K and with no reconstruction. The k-mesh is about 1.4 times as dense each way as our usual one. The method missed our check of whether guests gather at steps: r²SCAN+rVV10 matched 27 of 29 observations on our usual k-mesh, but so does always guessing steps. The cell's size is the largest numerical error that we found. In PBEsol tests of guests on Cu, Mo and Ru, terraces about 1.5 times as wide moved the binding by 0.01 to 0.12 eV, which is 5 to 40% of those over 0.1 eV."}, {"for": ["the step along [1-11] on Mo(110)"], "about": "Single points in VASP on PBEsol's structures, each stretched to the method's own bulk lattice, at 0 K and with no reconstruction. The method missed our check of whether guests gather at steps: r²SCAN+rVV10 matched 27 of 29 observations on our usual k-mesh, but so does always guessing steps. The cell's size is the largest numerical error that we found. In PBEsol tests of guests on Cu, Mo and Ru, terraces about 1.5 times as wide moved the binding by 0.01 to 0.12 eV, which is 5 to 40% of those over 0.1 eV."}], "members": [{"member": "the A step (close-packed, with a square microfacet) on Cu(111)", "r²SCAN+rVV10": 0.14, "PBEsol": 0.14, "RPBE": 0.1}, {"member": "the B step (close-packed, with a triangular microfacet) on Cu(111)", "r²SCAN+rVV10": 0.19, "PBEsol": 0.18, "RPBE": 0.14}, {"member": "the step along [011] on Cu(100)", "r²SCAN+rVV10": 0.13, "PBEsol": 0.13, "RPBE": 0.08}, {"member": "the step along [1-11] on Mo(110)", "r²SCAN+rVV10": -0.19, "PBEsol": -0.2, "RPBE": -0.22}], "agreement": {"margin": 0.05, "all methods": {"on_each_member's_sign": {"agree": 4, "disagree": 0}, "on_each_pair's_order": {"agree": 3, "disagree": 0, "too_close_to_tell": 3}}, "PBEsol against r²SCAN+rVV10": {"on_each_member's_sign": {"agree": 4, "disagree": 0}, "on_each_pair's_order": {"agree": 3, "disagree": 0, "too_close_to_tell": 3}, "mean_difference": -0.005, "mean_absolute_difference_as_percent_of_the_mean_size": 3.1, "mean_absolute_difference_in_changes_between_members_as_percent_of_their_mean_size": 3.5}, "RPBE against r²SCAN+rVV10": {"on_each_member's_sign": {"agree": 4, "disagree": 0}, "on_each_pair's_order": {"agree": 4, "disagree": 0, "too_close_to_tell": 2}, "mean_difference": -0.0425, "mean_absolute_difference_as_percent_of_the_mean_size": 26.2, "mean_absolute_difference_in_changes_between_members_as_percent_of_their_mean_size": 6.1}}}, {"quantity": "the energy added on the terrace, relative to that in the terrace, in eV", "methods_and_checks": [{"for": ["the A step (close-packed, with a square microfacet) on Cu(111)", "the B step (close-packed, with a triangular microfacet) on Cu(111)", "the step along [011] on Cu(100)"], "about": "Single points in VASP on PBEsol's structures, each stretched to the method's own bulk lattice, at 0 K and with no reconstruction. The k-mesh is about 1.4 times as dense each way as our usual one. The method missed our check of whether guests gather at steps: r²SCAN+rVV10 matched 27 of 29 observations on our usual k-mesh, but so does always guessing steps. The cell's size is the largest numerical error that we found. In PBEsol tests of guests on Cu, Mo and Ru, terraces about 1.5 times as wide moved the binding by 0.01 to 0.12 eV, which is 5 to 40% of those over 0.1 eV."}, {"for": ["the step along [1-11] on Mo(110)"], "about": "Single points in VASP on PBEsol's structures, each stretched to the method's own bulk lattice, at 0 K and with no reconstruction. The method missed our check of whether guests gather at steps: r²SCAN+rVV10 matched 27 of 29 observations on our usual k-mesh, but so does always guessing steps. The cell's size is the largest numerical error that we found. In PBEsol tests of guests on Cu, Mo and Ru, terraces about 1.5 times as wide moved the binding by 0.01 to 0.12 eV, which is 5 to 40% of those over 0.1 eV."}], "members": [{"member": "the A step (close-packed, with a square microfacet) on Cu(111)", "r²SCAN+rVV10": 0.72, "PBEsol": 0.71, "RPBE": 0.49}, {"member": "the B step (close-packed, with a triangular microfacet) on Cu(111)", "r²SCAN+rVV10": 0.74, "PBEsol": 0.73, "RPBE": 0.52}, {"member": "the step along [011] on Cu(100)", "r²SCAN+rVV10": 0.59, "PBEsol": 0.57, "RPBE": 0.42}, {"member": "the step along [1-11] on Mo(110)", "r²SCAN+rVV10": 0.5, "PBEsol": 0.45, "RPBE": 0.31}], "agreement": {"margin": 0.05, "all methods": {"on_each_member's_sign": {"agree": 4, "disagree": 0}, "on_each_pair's_order": {"agree": 5, "disagree": 0, "too_close_to_tell": 1}}, "PBEsol against r²SCAN+rVV10": {"on_each_member's_sign": {"agree": 4, "disagree": 0}, "on_each_pair's_order": {"agree": 5, "disagree": 0, "too_close_to_tell": 1}, "mean_difference": -0.0225, "mean_absolute_difference_as_percent_of_the_mean_size": 3.5, "mean_absolute_difference_in_changes_between_members_as_percent_of_their_mean_size": 15.3}, "RPBE against r²SCAN+rVV10": {"on_each_member's_sign": {"agree": 4, "disagree": 0}, "on_each_pair's_order": {"agree": 5, "disagree": 0, "too_close_to_tell": 1}, "mean_difference": -0.202, "mean_absolute_difference_as_percent_of_the_mean_size": 31.8, "mean_absolute_difference_in_changes_between_members_as_percent_of_their_mean_size": 24.7}}}]}